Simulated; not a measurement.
{"series": "The Frank–Shockley partial, in its lowest form found, in wurtzite crystals", "what_changes": "the host", "about": "These values are gathered from the members' own records, and the series may have further members that aren't given here. A pair of members is compared in the methods that have both. The methods disagree on it if two put it in opposite orders, each by more than any stated margin, and it's otherwise too close to tell if one is within that margin. Signs are counted likewise. A percentage is null where the mean size is within the margin. Agreement between methods doesn't show that they're right.", "quantities": [{"quantity": "the excess energy in that array, in eV for each Å of line", "methods_and_checks": ["Plane-wave PAW DFT, on periodic arrays of dislocations 1 to 4 nm apart. r²SCAN relaxed the structures, and the other methods are single points. This kind of calculation missed its check against measurements. Only 4 of 11 HSE06 level depths were within a factor of 1.5 (median error 61%), and those of partials in CdTe, ZnSe and GaN, which charge each other in these cells, were 680–850% too deep. r²SCAN matched 9 of 11 imaged forms, no better than guessing, missing AlN's edge and GaN's mixed core. Two spacings in CdTe were 1% and 11% too wide. Energies and bond lengths are unchecked."], "members": [{"member": "AlN", "r²SCAN": 2.5, "HSE06": 2.481, "dielectric-dependent r²SCAN hybrid": 2.578}, {"member": "GaN", "r²SCAN": 2.08, "HSE06": 2.105, "dielectric-dependent r²SCAN hybrid": 2.182}, {"member": "ZnO", "r²SCAN": 1.144, "HSE06": 1.226, "dielectric-dependent r²SCAN hybrid": 1.251}, {"member": "InN", "note": "In r²SCAN this cell has little or no gap, so its energy and structure may depend on the few k-points along the line, and a hybrid's gap or moments there can be false.", "r²SCAN": 1.349, "HSE06": 1.403, "LAK": 1.395}], "agreement": {"margin": 0.005, "all methods": {"on_each_member's_sign": {"agree": 4, "disagree": 0}, "on_each_pair's_order": {"agree": 6, "disagree": 0}}, "HSE06 against r²SCAN": {"on_each_member's_sign": {"agree": 4, "disagree": 0}, "on_each_pair's_order": {"agree": 6, "disagree": 0}, "mean_difference": 0.0355, "mean_absolute_difference_as_percent_of_the_mean_size": 2.5, "mean_absolute_difference_in_changes_between_members_as_percent_of_their_mean_size": 6.9}, "dielectric-dependent r²SCAN hybrid against r²SCAN": {"on_each_member's_sign": {"agree": 3, "disagree": 0}, "on_each_pair's_order": {"agree": 3, "disagree": 0}, "mean_difference": 0.0957, "mean_absolute_difference_as_percent_of_the_mean_size": 5.0, "mean_absolute_difference_in_changes_between_members_as_percent_of_their_mean_size": 2.1}}}, {"quantity": "how far the array's Kohn–Sham gap lies below the crystal's, in eV", "methods_and_checks": ["Plane-wave PAW DFT, on periodic arrays of dislocations 1 to 4 nm apart. r²SCAN relaxed the structures, and the other methods are single points. This kind of calculation missed its check against measurements. Only 4 of 11 HSE06 level depths were within a factor of 1.5 (median error 61%), and those of partials in CdTe, ZnSe and GaN, which charge each other in these cells, were 680–850% too deep. r²SCAN matched 9 of 11 imaged forms, no better than guessing, missing AlN's edge and GaN's mixed core. Two spacings in CdTe were 1% and 11% too wide. Energies and bond lengths are unchecked."], "members": [{"member": "AlN", "r²SCAN": 3.85, "HSE06": 3.91, "dielectric-dependent r²SCAN hybrid": 3.97}, {"member": "GaN", "r²SCAN": 1.97, "HSE06": 2.29, "dielectric-dependent r²SCAN hybrid": 2.32}, {"member": "ZnO", "r²SCAN": 1.04, "HSE06": 1.29, "dielectric-dependent r²SCAN hybrid": 1.35}, {"member": "InN", "note": "In r²SCAN this cell has little or no gap, so its energy and structure may depend on the few k-points along the line, and a hybrid's gap or moments there can be false.", "r²SCAN": 0.08, "HSE06": 0.68, "LAK": 0.23}], "agreement": {"margin": 0.03, "all methods": {"on_each_member's_sign": {"agree": 4, "disagree": 0}, "on_each_pair's_order": {"agree": 6, "disagree": 0}}, "HSE06 against r²SCAN": {"on_each_member's_sign": {"agree": 4, "disagree": 0}, "on_each_pair's_order": {"agree": 6, "disagree": 0}, "mean_difference": 0.308, "mean_absolute_difference_as_percent_of_the_mean_size": 17.7, "mean_absolute_difference_in_changes_between_members_as_percent_of_their_mean_size": 13.8}, "dielectric-dependent r²SCAN hybrid against r²SCAN": {"on_each_member's_sign": {"agree": 3, "disagree": 0}, "on_each_pair's_order": {"agree": 3, "disagree": 0}, "mean_difference": 0.26, "mean_absolute_difference_as_percent_of_the_mean_size": 11.4, "mean_absolute_difference_in_changes_between_members_as_percent_of_their_mean_size": 8.2}}}]}